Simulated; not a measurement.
{"formula": "SrAs2O4", "space_group": "C2", "property": "phonon spectrum", "method": {"name": "harmonic phonons by finite displacements in r²SCAN+rVV10", "program": "Our DFT code for the forces and phonopy 4.13 for the interpolation, with our own scripts for the force constants and sums", "known_error": "In our tests of r²SCAN, 11 of 136 crystals with a measured structure had an imaginary mode, and in 7 crystals whose lowest mode was at 20i to 73i cm⁻¹, VASP's lay within 9 cm⁻¹ of it."}, "notes": ["The LO–TO splitting is from Born charges and ε∞ found by perturbation theory in our DFT code with r²SCAN.", "The optical frequencies at Γ are without the shift of the longitudinal modes.", "The zone's boundary is listed only where a wave doubles the cell.", "The dispersion's lines are in the reciprocal axes of the conventional cell, and run from Γ up to the wave that doubles the primitive cell. A point with * is interpolated, which is least sure for the lowest branches, and can make a real mode imaginary. At ζ = 0 the longitudinal modes have their shift for that direction. On a superlattice under 10 Å across, a low mode with * can be off by half or more, as one was in our test of HfVGe. Here the interpolation may well make the lowest modes too soft.", "A negative frequency is an imaginary one.", "Wavevectors q are in the reciprocal axes of the conventional cell.", "The remaining notes are on the crystal's structure and ground state.", "The gap in r²SCAN+rVV10 is typically 20 to 30% too narrow, by our tests."], "caution": "Some of these results are doubtful; see the notes after them.", "values": {"has_imaginary_modes": null, "highest_frequency_cm-1": 825, "optical_frequencies_at_gamma_cm-1": [54, 62, 93, 96, 111, 119, 122, 134, 137, 163, 164, 189, 202, 208, 211, 214, 216, 223, 225, 298, 310, 322, 335, 378, 381, 400, 404, 472, 475, 542, 546, 560, 562, 644, 655, 755, 776, 784, 823], "highest_longitudinal_frequency_at_gamma_cm-1": 825, "frequencies_at_zone_boundary_cm-1": {"q = (1, 0, 0)": [-8, 14, 39, 51, 63, 91, 99, 110, 115, 119, 134, 138, 161, 178, 185, 201, 208, 211, 213, 220, 224, 232, 299, 310, 324, 334, 380, 380, 404, 411, 474, 480, 543, 545, 560, 562, 644, 655, 778, 782, 823, 824], "q = (0, 0, 1/2)": [21, 28, 45, 62, 85, 88, 91, 96, 110, 115, 144, 152, 156, 168, 184, 186, 205, 207, 213, 213, 219, 220, 307, 312, 334, 345, 377, 380, 397, 406, 470, 479, 549, 555, 564, 578, 668, 712, 755, 778, 793, 807], "q = (1, 0, 1/2)": [23, 35, 45, 62, 85, 87, 91, 93, 109, 114, 149, 155, 157, 168, 171, 185, 204, 211, 213, 214, 217, 223, 307, 311, 334, 340, 376, 380, 403, 406, 470, 480, 552, 552, 568, 570, 668, 692, 772, 787, 796, 800], "q = (1/2, 1/2, 1/2)": [58, 61, 81, 82, 95, 98, 108, 110, 125, 126, 130, 132, 147, 154, 182, 188, 197, 203, 219, 221, 226, 227, 298, 299, 334, 336, 379, 382, 394, 397, 503, 506, 519, 520, 642, 645, 653, 656, 770, 783, 787, 791], "q = (1/2, 1/2, 0)": [60, 65, 80, 84, 94, 96, 110, 114, 124, 125, 140, 146, 152, 153, 167, 172, 183, 189, 220, 222, 225, 226, 312, 313, 348, 349, 379, 382, 394, 399, 499, 499, 515, 515, 636, 638, 662, 663, 770, 780, 789, 794]}, "dispersion_cm-1": {"(ζ, 0, 0)": {"ζ = 0": [0, 0, 0, 54, 62, 93, 99, 111, 119, 122, 134, 138, 163, 171, 189, 202, 209, 212, 214, 220, 225, 229, 298, 310, 323, 335, 378, 381, 403, 412, 475, 480, 542, 547, 560, 562, 644, 655, 776, 784, 823, 824], "ζ = 1/2*": [-6, 10, 26, 53, 62, 92, 99, 110, 119, 119, 134, 138, 162, 174, 188, 200, 210, 211, 213, 220, 224, 231, 298, 310, 323, 335, 379, 381, 404, 412, 474, 480, 542, 546, 560, 562, 644, 655, 777, 783, 823, 824], "ζ = 1": [-8, 14, 39, 51, 63, 91, 99, 110, 115, 119, 134, 138, 161, 178, 185, 201, 208, 211, 213, 220, 224, 232, 299, 310, 324, 334, 380, 380, 404, 411, 474, 480, 543, 545, 560, 562, 644, 655, 778, 782, 823, 824]}, "(0, ζ, 0)": {"ζ = 0": [0, 0, 0, 54, 62, 95, 96, 117, 119, 123, 134, 137, 164, 164, 191, 204, 208, 211, 214, 216, 223, 225, 310, 322, 334, 336, 381, 385, 400, 413, 472, 490, 546, 547, 562, 644, 655, 688, 755, 776, 784, 825], "ζ = 1/2*": [59, 67, 79, 83, 94, 96, 109, 114, 124, 125, 141, 145, 151, 153, 169, 170, 184, 188, 221, 222, 225, 226, 312, 313, 347, 350, 379, 383, 394, 399, 499, 499, 515, 515, 636, 638, 659, 666, 769, 785, 785, 795], "ζ = 1": [-8, 14, 39, 51, 63, 91, 99, 110, 115, 119, 134, 138, 161, 178, 185, 201, 208, 211, 213, 220, 224, 232, 299, 310, 324, 334, 380, 380, 404, 411, 474, 480, 543, 545, 560, 562, 644, 655, 778, 782, 823, 824]}, "(0, 0, ζ)": {"ζ = 0": [0, 0, 0, 54, 62, 93, 100, 111, 119, 122, 134, 146, 163, 169, 189, 202, 208, 212, 214, 216, 223, 225, 298, 312, 335, 343, 378, 384, 400, 403, 473, 475, 542, 554, 560, 578, 644, 719, 759, 776, 786, 823], "ζ = 1/4*": [11, 29, 30, 61, 63, 86, 98, 106, 114, 126, 136, 147, 160, 173, 182, 198, 205, 208, 214, 216, 218, 224, 302, 312, 335, 343, 377, 382, 398, 405, 471, 477, 546, 554, 562, 578, 655, 716, 757, 778, 788, 816], "ζ = 1/2": [21, 28, 45, 62, 85, 88, 91, 96, 110, 115, 144, 152, 156, 168, 184, 186, 205, 207, 213, 213, 219, 220, 307, 312, 334, 345, 377, 380, 397, 406, 470, 479, 549, 555, 564, 578, 668, 712, 755, 778, 793, 807]}}, "density_of_states": {"bin_width_cm-1": 50, "percent_of_modes": [4, 12, 13, 11, 12, 0, 9, 8, 2, 4, 5, 3, 3, 4, 0, 8, 2], "percent_imaginary": "<0.1"}, "mean_frequency_cm-1": null, "zero_point_energy_meV_per_atom": null, "vibrational_entropy_J_per_K_mol_atoms": null, "isochoric_heat_capacity_J_per_K_mol_atoms": null}, "structure": {"cell": {"a": 17.57, "b": 4.435, "c": 6.315, "beta": 93.12}, "sites": [["Sr", "4c", 0.2462, 0, 0.2501], ["As", "4c", 0.0954, 0.4641, 0.4253], ["As", "4c", 0.0915, 0.9651, 0.7835], ["O", "4c", 0.1049, 0.5706, 0.7074], ["O", "4c", 0.1067, 0.0702, 0.5047], ["O", "4c", 0.1821, 0.0103, 0.8969], ["O", "4c", 0.1896, 0.5083, 0.3677]], "relaxed_in": "r²SCAN+rVV10", "starting_structure": "a guess, made by putting other elements into another crystal's structure, and relaxing or resizing it with learned potentials"}, "ground_state": {"method": "r²SCAN+rVV10", "program": "our DFT code", "energy_above_hull_meV_per_atom": 13, "magnetic_order": "none"}, "notes_on_the_results": {"notes": ["The force constants are from frozen waves at 6 distinct wavevectors, on a superlattice that is at least 8 Å across. One more wave was calculated, where the interpolation was imaginary.", "It isn't settled whether any mode is imaginary. The lowest calculated mode is 8i cm⁻¹ at the zone-boundary point q = (1, 0, 0). That mode's stiffness is within the calculation's noise of zero. It has 50% of its kinetic energy on As, 29% on Sr and 21% on O, and moves the atoms mostly along b.", "The sums over the modes don't count as values, since they need every mode to be real, which is in doubt. With every imaginary mode taken as a real one of the same size, the sums over the zone give a mean frequency of 326 cm⁻¹, a zero-point energy of 60.6 meV per atom, and at 298 K an entropy of 24.3 and a heat capacity of 19.6 J/(K·mol of atoms). The lowest gap in the spectrum runs from 232 to 296 cm⁻¹.", "The remaining notes are on the crystal's structure and ground state.", "Learned potentials relaxed some other structures of this formula and put them higher, and DFT didn't calculate them, so one may still be lower."]}, "run_times": {"this_property": ["Our DFT code, r²SCAN+rVV10 single point, 44 runs (14 atoms): from 12 s to 35 s (both of those: 48 k-points) on 4 vCPUs, summing to 18 min.", "Our DFT code, r²SCAN+rVV10 single point, 191 runs: from 11 s (28 atoms, 24 k-points) to 35 s (42 atoms, 20 k-points) on 16 vCPUs (AMD EPYC), summing to 57 min.", "Our DFT code, r²SCAN DFPT permittivity and Born charges with their ground state (14 atoms, 36 k-points, further k-points of its own for the field's response): 18 s on 16 vCPUs (AMD EPYC).", "phonopy, phonon spectrum and thermal properties from given force constants (14 atoms): 7 s on 4 vCPUs (AMD EPYC).", "phonopy, phonon density of states from given force constants (14 atoms): 4 s on 4 vCPUs (AMD EPYC).", "phonopy, phonon dispersion from given force constants (14 atoms): 3 s on 4 vCPUs (AMD EPYC).", "Together these used 17 vCPU-hours."]}}